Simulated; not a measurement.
{"property": "structure and energy of a dislocation's core", "host": "InN", "host_structure": "wurtzite", "dislocation": "basal 90° Shockley partial", "burgers_vector": "1/3⟨1-100⟩, 2.05 Å long", "line": "⟨11-20⟩", "glide_plane": "(0001)", "form": "In core: another bonding, which relaxed from the start 'glide set, unreconstructed'; N core: glide set, unreconstructed", "series": "The basal 90° Shockley partial by host and by form, and the dislocations of InN.", "cell": "A periodic cell of 288 atoms, 7.1 Å long along the line, has two straight dislocations of opposite sign, joined by a ribbon of I2 stacking fault. Each lies 15 Å from the nearest other, and the cell was strained to cancel its mean stress, except along the line. The two cores are chemically unlike, and can carry opposite charges, which shifts each one's electrostatic potential.", "method": "Plane-wave PAW DFT, at 0 K, with no vibrations or spin–orbit coupling. Every run has a cutoff of 330 eV (the middle of its fade, and below the program's default for many elements) and Gaussian smearing of 0.01 eV. r²SCAN relaxed the structures, at its own lattice. The values in HSE06 and LAK are single points on those, scaled for LAK to its own volume. Each supercell's energy follows the DFT code's search for lower electronic states, magnetic ones included. Forces are under 0.005 eV/Å on a 1×1×2 k-mesh that is shifted by a quarter step. The final energies and bands are on Γ-centred meshes, of 1×1×6 in r²SCAN and LAK, and 1×1×4 in HSE06.", "search": "Classical potentials, fitted to other crystals of this sort or to this one, relaxed 704 starts from elasticity, some after heating. DFT relaxed 3 of their low or well-known forms. The learned potential PET-MAD then relaxed 480 random leaps from the lowest, and DFT relaxed 4 of its other forms. Any that then split widely, glided or reacted with its partner is left out, though it may be lower. Only neutral, stoichiometric cells of this period were tried.", "definition": "Energies are for each Å of one dislocation, as the mean of the two. The excess is over the same atoms in the perfect crystal, and depends on this cell. The core's energy is that less the array's anisotropic elastic energy and the fault's, such that a lone dipole of width d along x has 2 E_core + 2 K ln(d/b) + γd. So it depends on the choice of b as the core's radius. The excess volume is the cell's over the crystal's for the same atoms, at the crystal's length along the line. Forms are compared by the core's energy, with r²SCAN's elastic and fault energies in every method.", "known_errors": "This kind of calculation missed its check against measurements. Only 4 of 11 HSE06 level depths were within a factor of 1.5 (median error 61%), and those of partials in CdTe, ZnSe and GaN, which charge each other in these cells, were 680–850% too deep. r²SCAN matched 9 of 11 imaged forms, no better than guessing, missing AlN's edge and GaN's mixed core. Two spacings in CdTe were 1% and 11% too wide. Energies and bond lengths are unchecked. For the lowest forms of 12 partials and Lomer dislocations, a cell with 1.8 times the atoms changed the core's energy by 0.005 eV/Å (2%) on average, and the array's HSE06 gap by 0.05 eV (5%). Split and metallic cores can change several times as much. In 19 random cases, twice as many leaps from another seed found a lower form twice, by up to 0.015 eV/Å (4%), and once missed the first search's, by 0.07 eV/Å (12%). In 58 tests of r²SCAN, PBEsol and RPBE on small cells, these settings gave forces within 0.5% of those at 600 eV with the default cores.", "doubts": ["Some of these results are doubtful; see the notes after them."], "excess_energy_eV_per_ang": {"r²SCAN": 0.878, "HSE06": 0.923, "LAK": 0.885}, "in_r²SCAN": {"core_energy_eV_per_ang": 0.491, "elastic_energy_eV_per_ang": 0.347, "prefactor_K_eV_per_ang": 0.177, "fault_energy_mJ_per_m2": 84, "excess_volume_ang3_per_ang": 0.5, "crystal": {"lattice_ang": {"a": 3.548, "c": 5.722}, "stiffness_GPa": {"C11": 223, "C12": 110, "C13": 91, "C33": 228, "C44": 51}}}, "forms": {"energy_over_r²SCAN's_lowest_form_eV_per_ang": {"In core: a bonding that the learned potential proposed; N core: a bonding that the learned potential proposed, split or spread over 6 Å": {"r²SCAN": 0.0, "HSE06": 0.0, "LAK": 0.0}, "In core: another bonding, which relaxed from the start 'glide set, unreconstructed'; N core: glide set, unreconstructed": {"r²SCAN": 0.08, "HSE06": 0.104, "LAK": 0.054}}, "caution": "Some of these results are doubtful; see the notes after them.", "starts_that_gave_no_form_of_their_own": {"glide set, with the single-period reconstruction": "It became like the form: In core: another bonding, which relaxed from the start 'glide set, unreconstructed'; N core: glide set, unreconstructed."}, "notes_on_the_results": {"caution": ["The forms' two cores ended from 12 to 18 Å apart along x. The elastic term makes up for that only roughly: one 60° core of Si differed by 0.06 eV/Å (18%) between 17 and 21 Å."]}}, "Kohn_Sham_levels": {"about": "In eV above the perfect crystal's valence edge, as the potential at the atoms farthest from the cores places it, and at the mesh's k-points. They include the shifts from the array's strain and its fault. Where has_gap is false, bands overlap or are partly filled. bands has up to four filled and four empty ones that reach into the gap (in a magnetic cell each is one spin's), each as its lowest and highest level, its filling, and at its end nearest mid-gap its shares within 2.3 bonds of the In core and the N core (where an even spread gives 0.12).", "r²SCAN": {"crystal's_gap": 0.08, "highest_filled_level": 0.43, "lowest_empty_level": 0.42, "has_gap": false, "sum_of_the_moments'_sizes_muB": 2.19}, "HSE06": {"crystal's_gap": 0.68, "highest_filled_level": 0.6, "lowest_empty_level": 0.9, "has_gap": true, "sum_of_the_moments'_sizes_muB": 1.99, "bands": [[0.27, 0.42, 1.0, 0.24, 0.55], [0.39, 0.5, 1.0, 0.04, 0.78], [0.54, 0.59, 1.0, 0.0, 0.9], [0.58, 0.6, 1.0, 0.0, 0.91]]}, "LAK": {"crystal's_gap": 0.23, "highest_filled_level": 0.53, "lowest_empty_level": 0.52, "has_gap": false, "sum_of_the_moments'_sizes_muB": 2.14}}, "structure_in_r²SCAN": {"about": "z is along the line, and y normal to (0001). The atoms nearest to a core are given as element, x, y and z in Å from its middle, and Löwdin charge in e (less the cell's mean). Atoms count as bonded within 1.2 times the crystal's bond, and like ones that share no unlike neighbour within 1.22 times their covalent radii's sum and 1.4 bonds (1.5 if both lack a neighbour). A core is named after the element of most of its oddly bonded atoms.", "cell_ang": [[19.08, -17.26, 0.01], [17.63, 17.26, 0.01], [0.0, 0.0, 7.1]], "In core": {"period_ang": 7.1, "in_7.10_ang_of_line": {"rings_of_3_4_5_or_7_atoms": {"5": 1, "7": 5}, "atoms_without_their_four_usual_neighbours": {"In bonded to 1 In and 3 N": 2, "In bonded to 3 N": 2}}, "shortest_and_longest_bonds_ang": {"In–N": [2.1, 2.34], "In–In": [2.89, 2.89]}, "least_and_greatest_bond_angle_deg": [90, 142], "least_and_greatest_Voronoi_volume_percent_over_the_crystal's": [-3.1, 16.0], "electron's_potential_energy_around_it_over_the_far_atoms'_eV": -0.3, "atoms": ["In 0.94 0.14 1.89 0.61", "In 1.23 0.18 5.27 0.82", "In -1.52 0.11 3.42 0.63", "In -1.80 0.13 0.01 0.84", "N 1.69 -0.69 0.04 -0.84", "N 1.98 -0.78 3.56 -0.87", "N -2.38 -0.69 5.25 -0.86", "N 1.22 2.28 5.31 -0.89", "N 1.26 2.28 1.79 -0.90", "N -2.60 -0.75 1.74 -0.88", "N -1.72 2.23 7.08 -0.89", "N -1.75 2.26 3.53 -0.90", "In 0.29 3.00 0.02 0.90", "In 0.26 3.03 3.53 0.89", "In 1.19 -2.87 0.01 0.88", "In 1.23 -2.88 3.55 0.88", "In -2.09 -2.88 5.29 0.88", "N -0.96 -3.44 7.08 -0.87", "N -0.94 -3.45 3.52 -0.87", "In -2.12 -2.89 1.76 0.88", "In 3.91 0.04 0.03 0.86", "In -2.74 2.93 5.30 0.89", "In 4.02 0.03 3.55 0.86", "In -2.76 2.94 1.77 0.89"]}, "N core": {"period_ang": 3.55, "in_7.10_ang_of_line": {"rings_of_3_4_5_or_7_atoms": {}, "atoms_without_their_four_usual_neighbours": {"N bonded to 3 In": 4}}, "shortest_and_longest_bonds_ang": {"In–N": [2.07, 2.3]}, "least_and_greatest_bond_angle_deg": [94, 124], "least_and_greatest_Voronoi_volume_percent_over_the_crystal's": [-6.6, 5.4], "electron's_potential_energy_around_it_over_the_far_atoms'_eV": 0.21, "atoms": ["N -1.23 0.00 3.55 -0.85", "N -1.24 0.01 0.00 -0.85", "N 1.26 -0.07 5.33 -0.67", "N 1.26 -0.07 1.78 -0.67", "In 1.73 0.89 3.55 0.93", "In 1.73 0.89 0.01 0.93", "In -1.99 0.82 5.32 0.87", "In -1.99 0.82 1.78 0.87", "In 1.12 -2.17 5.33 0.93", "In 1.12 -2.17 1.78 0.93", "In -1.74 -2.05 3.55 0.90", "In -1.74 -2.05 0.00 0.90", "N -0.86 -2.89 5.33 -0.90", "N -0.86 -2.89 1.78 -0.90", "N 1.53 3.05 3.55 -0.88", "N 1.53 3.05 0.01 -0.88", "N -1.67 3.02 1.78 -0.87", "N -1.67 3.02 5.32 -0.87", "N 2.14 -2.82 0.01 -0.90", "N 2.14 -2.82 3.55 -0.90", "In 0.42 3.67 5.33 0.90", "In 0.42 3.67 1.78 0.90", "N 3.89 0.22 3.56 -0.88", "N 3.89 0.22 0.01 -0.88"]}}, "notes_on_the_results": {"doubts": ["In r²SCAN this cell has little or no gap, so its energy and structure may depend on the few k-points along the line, and a hybrid's gap or moments there can be false."]}, "run_times": ["r²SCAN relaxations of a clean dipole's atoms and cell, in the DFT code, 7 runs (288 atoms): 673 to 3,631 s each on 16 vCPUs (AMD EPYC).", "r²SCAN single point of a clean dipole, with a search for lower electronic states, in the DFT code (288 atoms): 77 s on one H100.", "HSE06 single point of a clean dipole, with a search for lower electronic states, in the DFT code (288 atoms): 57 s on one H200.", "LAK single point of a clean dipole, with a search for lower electronic states, in the DFT code (288 atoms): 76 s on one H100.", "r²SCAN relaxations of the stacking fault alone, in the DFT code (12 atoms): 65 s on 8 vCPUs (AMD EPYC).", "a search for other forms of the cores, with the learned potential PET-MAD, 3 runs (288 atoms): 316 to 592 s each on 16 vCPUs (AMD EPYC, Intel Xeon).", "r²SCAN single point of the perfect supercell, with a search for lower electronic states, in the DFT code (288 atoms): 21 s on one H200.", "HSE06 single point of the perfect supercell, with a search for lower electronic states, in the DFT code (288 atoms): 36 s on one H200.", "LAK single point of the perfect supercell, with a search for lower electronic states, in the DFT code (288 atoms): 23 s on one H200."]}